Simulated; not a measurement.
{"formula": "La2Cr3O12", "space_group": "Fddd", "property": "Bader charges", "method": {"name": "r²SCAN, with Bader's analysis of the density", "program": "our DFT code", "known_error": "In our tests on over 100 crystals, our DFT code's and VASP's mean charges of an element differed by 0.01 e in the median, and by about 0.3 e at most, in perchlorates, where our DFT code's match a calculation with all the electrons."}, "notes": ["Sites are numbered by element in the order of the structure's list, and are given only where an element's atoms differ by 0.05 e or more.", "A Bader charge is not an oxidation state: in a salt it's usually smaller, and in an alloy it also counts how the atoms share the space.", "Our own script averages the atoms' charges, and gives any maximum of the density on a bond between two like atoms of a non-metal or metalloid to those atoms.", "The remaining notes are on the crystal's structure and ground state.", "In a chromate or an alkali metal's vanadate, the gap in r²SCAN can be too wide, as four were by 15 to 23% in our tests."], "structure": {"origin_choice": 2, "cell": {"a": 6.494, "b": 10.489, "c": 31.517}, "sites": [["La", "16g", 0.125, 0.125, 0.2961], ["Cr", "8a", 0.125, 0.125, 0.125], ["Cr", "16g", 0.125, 0.125, 0.4613], ["O", "32h", 0.019, 0.2847, 0.3448], ["O", "32h", 0.0243, 0.2881, 0.6823], ["O", "32h", 0.0398, 0.2881, 0.0101]], "relaxed_in": "r²SCAN", "starting_structure": "a guess, made by putting other elements into another crystal's structure, and relaxing or resizing it with learned potentials"}, "values": {"mean_charges_e": {"La": 2.29, "Cr": 2.2, "O": -0.93}, "charges_of_unlike_sites_e": {"Cr1": 2.24, "Cr2": 2.18, "O1": -0.93, "O2": -0.83, "O3": -1.03}, "mean_basin_volumes_Å3": {"La": 18.3, "Cr": 7.1, "O": 17.2}}, "ground_state": {"method": "r²SCAN", "program": "our DFT code", "energy_above_hull_meV_per_atom": 0, "magnetic_order": "none"}, "run_times": {"this_property": ["Our DFT code, r²SCAN single point with Bader charges (34 atoms, 72 k-points): 20 s on 16 vCPUs (AMD EPYC)."]}}